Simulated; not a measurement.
{"formula": "RbGd(NH2)4", "space_group": "C2/c", "property": "altermagnetism and spin splitting", "method": {"name": "r²SCAN", "program": "dft", "known_error": "Its classing of a given order agreed with a second analysis for all 137 antiferromagnets in our tests, so it is as sure as the calculated order and structure."}, "notes": ["These values belong to the calculated collinear order, which may well not be the real one, and another order would have others.", "The remaining notes are on the crystal's structure and ground state.", "The gap in r²SCAN is typically 20 to 30% too narrow, by our tests.", "r²SCAN can choose the wrong magnetic order, or give one to a crystal that really has none."], "structure": {"cell": {"a": 7.322, "b": 17.286, "c": 5.907, "beta": 116.94}, "sites": [["Rb", "4e", 0, 0.1925, 0.25], ["Gd", "4e", 0, 0.433, 0.25], ["N", "8f", 0.207, 0.4565, 0.6999], ["N", "8f", 0.2086, 0.3377, 0.1868], ["H", "8f", 0.1494, 0.0206, 0.2286], ["H", "8f", 0.1485, 0.1462, 0.7841], ["H", "8f", 0.1532, 0.3086, 0.0183], ["H", "8f", 0.2087, 0.4214, 0.8399]], "relaxed_in": "r²SCAN", "starting_structure": "a guess, made by putting other elements into another crystal's structure, and relaxing or resizing it with learned potentials"}, "values": {"is_altermagnet": false, "largest_spin_moment_within_a_sphere_μB": 6.89}, "ground_state": {"method": "r²SCAN", "program": "dft", "energy_above_hull_meV_per_atom": 0, "magnetic_order": "antiferromagnetic"}, "notes_on_the_results": {"notes": ["In the calculated order, spins are opposed in all of the Gd–Gd pairs at 3.75 Å. The real crystal's pattern can be another.", "It isn't an altermagnet, since an inversion takes one spin's atoms to the other's, which makes the two spins' bands the same at every k-point. None of the orders that were searched is one."]}}